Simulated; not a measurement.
{"material": "P6₃/mmc BN(0001) on Pmc2₁ AlGaN₂(010) [wurtzite (10-10)]", "family": "junctions of semiconductors and insulators", "design": {"substrate": "AlGaN2", "film": "BN", "fit": 1}, "method": "One abrupt interface between two stoichiometric slabs in vacuum, at 0 K, with the film strained to the substrate. Indices are on the axes of each space group's standard setting. Each crystal was relaxed beforehand in r²SCAN+rVV10 in VASP. The learned potential PET-MAD ranked its faces and endings, and with D3 chose the arrangement, and but for magnetic metals and some other magnets set the film's thinning and inner displacements and each slab's far face, which DFT holds as they are. r²SCAN+rVV10 in our DFT code (PAW, 480 eV, dipole correction) relaxed up to 6 Å on each side of the interface, and the same atoms of each slab alone, for up to three pairs of endings. The values are those of the pair with the highest work of separation less the cost of its two cuts, which is the potential's less what the bare slabs gain in DFT. Band edges are those of the unstrained bulk crystals in HSE06, plus any spin–orbit shift from r²SCAN in VASP, lined up by the atoms' potentials in each slab's middle, and followed to the interface along any field there.", "check_against_measurements": {"summary": "The valence offsets were compared with published measurements on 103 pairs, whatever face was measured, and the conduction offsets on 40, many of them derived from measured gaps. They were 0.91 and 0.93 eV off (root mean square). Half of the valence offsets were within 0.38 eV, but 19 missed by over 1 eV, and the worst by 3.9 eV. Sorted afterwards, those with a face that is said to be made neutral by a partly filled plane, or with a warning of a field, did no better than predicting no change, and those with a gap of over 6 eV were about 1.2 eV off. The work and the dipole are unchecked. About a fifth of the library was added after this comparison: most of its magnets, ordered alloys and semimetals, every crystal of over 24 atoms, and those with Pr, Nd or a noble gas.", "properties": {"valence offset": {"bar": "missed, with a mean error in a change of 0.92 eV, against a bar of 0.35 and 1.76 for predicting no change", "least_change_taken_as_resolved": "0.95 eV"}, "conduction offset": {"bar": "missed, with a mean error in a change of 0.70 eV, against a bar of 0.35 and 1.42 for predicting no change", "least_change_taken_as_resolved": "0.95 eV"}}}, "warnings": ["Under this face, AlGaN₂'s ordered cell has planes with unlike shares of Ga and Al, where a random alloy's are alike. So its bare levels and the values belong to this ordering and ending, and needn't be the alloy's.", "AlGaN₂ is a small ordered cell, which stands for a crystal whose mixed atoms are usually disordered. Its gap and band edges may differ from a random one's by a few tenths of an eV.", "Nothing tests how far the two crystals would react in time, or whether this interface could be grown. Other faces, endings or oxygen contents can give very different values."], "caution": "Some of these results are doubtful; see the notes after them.", "substrate": {"formula": "AlGaN2", "space_group": "Pmc2_1", "lattice_lengths_A": [3.141, 5.435, 5.088], "face": "(010)", "cells_in_the_ending": 1, "outer_planes_before_relaxing": "GaN, AlN at 0.9 Å, AlN at 2.7 Å", "on_the_relaxed_bare_face": "each element's outermost atom lies at a depth of 0.0 Å for N, 0.2 Å for Ga and 0.8 Å for Al", "hse06_gap_eV": 4.39, "r2scan_rvv10_gap_without_spin_orbit_coupling_eV": 3.55, "spin_orbit_coupling_included": true, "bare_ionisation_energy_eV": 6.84, "bare_electron_affinity_eV": 2.45}, "film": {"formula": "BN", "space_group": "P6_3/mmc", "lattice_lengths_A": [2.502, 2.502, 6.471], "face": "(0001)", "cells_in_the_ending": 1, "outer_planes_before_relaxing": "BN, BN at 3.2 Å", "on_the_relaxed_bare_face": "each element's outermost atom lies at a depth of 0.0 Å for B and 0.0 Å for N", "note": "The lattice lengths are the unstrained crystal's, and the bare levels the strained film's.", "hse06_gap_eV": 5.52, "r2scan_rvv10_gap_without_spin_orbit_coupling_eV": 4.72, "spin_orbit_coupling_included": false, "bare_ionisation_energy_eV": 6.54, "bare_electron_affinity_eV": 1.02}, "fit": "12 cells of BN(0001) on 4 of AlGaN₂(010), with [11-20] along [001], in 63.9 Å² and 272 atoms; the film is strained by +1.7% and −3.4% in the plane and +0.1% along its normal", "values": {"valence_offset_eV": 0.35, "conduction_offset_eV": 1.47, "work_of_separation_J_per_m2": 0.44, "shortest_distance_across_A": 1.69, "interface_dipole_eV": 0.04, "alignment": "staggered (type II), with the lower conduction edge in AlGaN₂ and the higher valence edge in BN"}, "standard_errors": {}, "definitions": {"valence_offset_eV": "The film's valence edge less the substrate's.", "conduction_offset_eV": "The film's conduction edge less the substrate's.", "work_of_separation_J_per_m2": "The energy to part the interface into two relaxed slabs, with the film still strained.", "shortest_distance_across_A": "The shortest distance between an atom of the substrate and one of the film.", "interface_dipole_eV": "How far joining raises the film's levels against the substrate's, from where a common vacuum level puts them."}, "search": ["the learned potential PET-MAD, with D3's dispersion, relaxed 32 placings, and has a work of separation of 0.41 J/m² for this one", "AlGaN₂ ends, before relaxing and in one cell of its face, in GaN, AlN at 0.9 Å, AlN at 2.7 Å", "BN ends, before relaxing and in one cell of its face, in BN, BN at 3.2 Å", "AlGaN₂'s indices are on its ordered cell's axes, and its (010) is the (10-10) face of its parent wurtzite"], "other_endings": [], "bonding": "shortest distance across 1.69 Å (B–N, the film's atom first); contacts within 1.17 times their covalent radii and 0.7 Å of both atoms' shortest: B–N 1.6 per nm² at 1.69 Å", "structure": {"cell_A": [[0.0, 5.088, 0.0], [-12.566, 0.0, 0.0], [0.0, 0.0, 53.76]], "symbols": "Ga N Al N N Al N Ga Ga N Al N N Al N Ga Ga N Al N N Al N Ga Ga N Al N N Al N Ga Ga N Al N N Al N Ga Ga N Al N N Al N Ga Ga N Al N N Al N Ga Ga N Al N N Al N Ga Ga N Al N N Al N Ga Ga N Al N N Al N Ga Ga N Al N N Al N Ga Ga N Al N N Al N Ga Ga N Al N N Al N Ga Ga N Al N N Al N Ga Ga N Al N N Al N Ga Ga N Al N N Al N Ga B N B N B N B N B N B N B N B N B N B N B N B N B N B N B N B N B N B N B N B N B N B N B N B N B N B N B N B N B N B N B N B N B N B N B N B N B N B N B N B N B N B N B N B N B N B N B N B N B N B N B N B N B N B N B N B N B N B N B N B N B N B N B N B N B N B N B N B N B N B N B N B N", "substrate_atoms": 128, "positions_from_the_learned_potential_A": [[-9.42, 0.17, 7.4], [-9.42, 1.96, 7.18], [-7.85, 2.53, 7.94], [-7.85, 4.42, 8.05], [-7.85, 1.89, 9.79], [-7.85, 0.01, 9.87], [-9.42, 4.5, 10.7], [-9.42, 2.53, 10.71], [-9.42, 0.0, 12.55], [-9.42, 1.96, 12.58], [-7.85, 2.54, 13.45], [-7.85, 4.43, 13.49], [-7.85, 1.89, 15.22], [-7.85, 0.0, 15.26], [-9.42, 4.51, 16.13], [-9.42, 2.55, 16.16], [-9.42, 0.0, 17.99], [-9.42, 1.96, 18.02], [-7.85, 2.54, 18.89], [-7.85, 4.43, 18.93], [-7.85, 1.89, 20.65], [-7.85, 0.0, 20.69], [-9.42, 4.51, 21.56], [-9.42, 2.55, 21.59], [-9.42, 5.09, 23.41], [-9.43, 1.96, 23.45], [-7.86, 2.56, 24.27], [-7.88, 4.44, 24.37], [-7.87, 1.89, 26.08], [-7.84, 0.01, 26.18], [-9.41, 4.53, 27.08], [-9.44, 2.66, 26.8], [-6.28, 0.17, 7.4], [-6.28, 1.96, 7.18], [-4.71, 2.53, 7.94], [-4.71, 4.42, 8.05], [-4.71, 1.89, 9.79], [-4.71, 0.01, 9.87], [-6.28, 4.5, 10.7], [-6.28, 2.53, 10.71], [-6.28, 0.0, 12.55], [-6.28, 1.96, 12.58], [-4.71, 2.54, 13.45], [-4.71, 4.43, 13.49], [-4.71, 1.89, 15.22], [-4.71, 0.0, 15.26], [-6.28, 4.51, 16.13], [-6.28, 2.55, 16.16], [-6.28, 0.0, 17.99], [-6.28, 1.96, 18.02], [-4.71, 2.54, 18.89], [-4.71, 4.43, 18.93], [-4.71, 1.89, 20.65], [-4.71, 0.0, 20.69], [-6.28, 4.51, 21.56], [-6.28, 2.55, 21.59], [-6.29, 5.07, 23.43], [-6.29, 1.96, 23.46], [-4.71, 2.56, 24.27], [-4.71, 4.44, 24.36], [-4.71, 1.88, 26.1], [-4.7, 5.08, 26.19], [-6.28, 4.52, 26.93], [-6.28, 2.72, 26.72], [-3.14, 0.17, 7.4], [-3.14, 1.96, 7.18], [-1.57, 2.53, 7.94], [-1.57, 4.42, 8.05], [-1.57, 1.89, 9.79], [-1.57, 0.01, 9.87], [-3.14, 4.5, 10.7], [-3.14, 2.53, 10.71], [-3.14, 0.0, 12.55], [-3.14, 1.96, 12.58], [-1.57, 2.54, 13.45], [-1.57, 4.43, 13.49], [-1.57, 1.89, 15.22], [-1.57, 0.0, 15.26], [-3.14, 4.51, 16.13], [-3.14, 2.55, 16.16], [-3.14, 0.0, 17.99], [-3.14, 1.96, 18.02], [-1.57, 2.54, 18.89], [-1.57, 4.43, 18.93], [-1.57, 1.89, 20.65], [-1.57, 0.0, 20.69], [-3.14, 4.51, 21.56], [-3.14, 2.55, 21.59], [-3.14, 5.08, 23.42], [-3.14, 1.95, 23.46], [-1.56, 2.56, 24.28], [-1.57, 4.44, 24.36], [-1.57, 1.88, 26.11], [-1.58, 5.07, 26.19], [-3.14, 4.51, 26.98], [-3.14, 2.72, 26.75], [-0.0, 0.17, 7.4], [-12.57, 1.96, 7.18], [-10.99, 2.53, 7.94], [-10.99, 4.42, 8.05], [-11.0, 1.89, 9.79], [-11.0, 0.01, 9.87], [-0.0, 4.5, 10.7], [-0.0, 2.53, 10.71], [0.0, 0.0, 12.55], [0.0, 1.96, 12.58], [-11.0, 2.54, 13.45], [-11.0, 4.43, 13.49], [-11.0, 1.89, 15.22], [-11.0, 0.0, 15.26], [0.0, 4.51, 16.13], [0.0, 2.55, 16.16], [0.0, 0.0, 17.99], [0.0, 1.96, 18.02], [-11.0, 2.54, 18.89], [-11.0, 4.43, 18.93], [-11.0, 1.89, 20.65], [-11.0, 0.0, 20.69], [0.0, 4.51, 21.56], [0.0, 2.55, 21.59], [-12.56, 5.07, 23.43], [-12.56, 1.95, 23.46], [-10.99, 2.56, 24.27], [-10.97, 4.44, 24.37], [-10.99, 1.89, 26.08], [-11.0, 5.09, 26.17], [-12.56, 4.5, 26.91], [-0.0, 2.69, 26.78], [-6.42, 0.74, 46.58], [-5.74, 4.55, 46.58], [-5.71, 4.57, 43.25], [-6.39, 0.75, 43.25], [-6.41, 0.75, 39.91], [-5.73, 4.57, 39.91], [-5.72, 4.57, 36.67], [-6.4, 0.75, 36.67], [-6.43, 0.75, 33.17], [-5.75, 4.57, 33.32], [-5.38, 4.59, 30.05], [-6.07, 0.77, 29.95], [-8.51, 2.01, 46.58], [-7.83, 0.74, 46.58], [-7.8, 0.75, 43.25], [-8.48, 2.03, 43.25], [-8.5, 2.03, 39.91], [-7.82, 0.75, 39.91], [-7.82, 0.75, 36.67], [-8.5, 2.03, 36.67], [-8.52, 2.02, 32.84], [-7.83, 0.75, 32.91], [-7.46, 0.75, 29.57], [-8.13, 2.04, 29.37], [-6.42, 3.28, 46.58], [-5.74, 2.01, 46.58], [-5.71, 2.03, 43.25], [-6.39, 3.3, 43.25], [-6.41, 3.3, 39.91], [-5.73, 2.03, 39.91], [-5.72, 2.03, 36.67], [-6.4, 3.3, 36.67], [-6.43, 3.3, 33.18], [-5.75, 2.02, 33.32], [-5.39, 2.04, 30.06], [-6.08, 3.31, 29.96], [-8.51, 4.55, 46.58], [-7.83, 3.28, 46.58], [-7.8, 3.3, 43.25], [-8.48, 4.57, 43.25], [-8.5, 4.57, 39.91], [-7.82, 3.3, 39.91], [-7.82, 3.3, 36.67], [-8.5, 4.57, 36.67], [-8.52, 4.57, 32.83], [-7.83, 3.3, 32.91], [-7.47, 3.34, 29.58], [-8.14, 4.59, 29.38], [-10.61, 0.74, 46.58], [-9.92, 4.55, 46.58], [-9.89, 4.57, 43.25], [-10.58, 0.75, 43.25], [-10.6, 0.75, 39.91], [-9.92, 4.57, 39.91], [-9.91, 4.57, 36.67], [-10.59, 0.75, 36.67], [-10.62, 0.75, 32.87], [-9.94, 4.57, 32.79], [-9.51, 4.59, 28.75], [-10.26, 0.78, 29.15], [-0.13, 2.01, 46.58], [-12.02, 0.74, 46.58], [-11.99, 0.75, 43.25], [-0.1, 2.03, 43.25], [-0.13, 2.03, 39.91], [-12.01, 0.75, 39.91], [-12.01, 0.75, 36.67], [-0.12, 2.03, 36.67], [-0.14, 2.02, 33.26], [-12.03, 0.75, 33.12], [-11.63, 0.76, 29.5], [-12.33, 2.04, 29.61], [-10.61, 3.28, 46.58], [-9.92, 2.01, 46.58], [-9.89, 2.03, 43.25], [-10.58, 3.3, 43.25], [-10.6, 3.3, 39.91], [-9.92, 2.03, 39.91], [-9.91, 2.03, 36.67], [-10.59, 3.3, 36.67], [-10.62, 3.3, 32.87], [-9.94, 2.02, 32.78], [-9.56, 2.03, 29.23], [-10.25, 3.3, 29.15], [-0.13, 4.55, 46.58], [-12.02, 3.28, 46.58], [-11.99, 3.3, 43.25], [-0.1, 4.57, 43.25], [-0.13, 4.57, 39.91], [-12.01, 3.3, 39.91], [-12.01, 3.3, 36.67], [-0.12, 4.57, 36.67], [-0.14, 4.57, 33.25], [-12.03, 3.3, 33.12], [-11.62, 3.33, 29.52], [-12.28, 4.59, 29.81], [-2.23, 0.74, 46.58], [-1.55, 4.55, 46.58], [-1.52, 4.57, 43.25], [-2.2, 0.75, 43.25], [-2.22, 0.75, 39.91], [-1.54, 4.57, 39.91], [-1.53, 4.57, 36.67], [-2.21, 0.75, 36.67], [-2.23, 0.75, 33.55], [-1.54, 4.57, 33.5], [-1.13, 4.59, 30.02], [-1.83, 0.77, 30.12], [-4.32, 2.01, 46.58], [-3.64, 0.74, 46.58], [-3.61, 0.75, 43.25], [-4.29, 2.03, 43.25], [-4.31, 2.03, 39.91], [-3.63, 0.75, 39.91], [-3.63, 0.75, 36.67], [-4.31, 2.03, 36.67], [-4.34, 2.02, 33.5], [-3.65, 0.75, 33.57], [-3.26, 0.76, 30.2], [-3.96, 2.04, 30.19], [-2.23, 3.28, 46.58], [-1.55, 2.01, 46.58], [-1.52, 2.03, 43.25], [-2.2, 3.3, 43.25], [-2.22, 3.3, 39.91], [-1.54, 2.03, 39.91], [-1.53, 2.03, 36.67], [-2.21, 3.3, 36.67], [-2.23, 3.3, 33.55], [-1.54, 2.02, 33.51], [-1.15, 2.04, 29.98], [-1.83, 3.31, 30.14], [-4.32, 4.55, 46.58], [-3.64, 3.28, 46.58], [-3.61, 3.3, 43.25], [-4.29, 4.57, 43.25], [-4.31, 4.57, 39.91], [-3.63, 3.3, 39.91], [-3.63, 3.3, 36.67], [-4.31, 4.57, 36.67], [-4.34, 4.57, 33.5], [-3.65, 3.3, 33.58], [-3.26, 3.32, 30.21], [-3.96, 4.59, 30.25]], "relaxed_positions_A": [[-9.42, 0.17, 7.4], [-9.42, 1.96, 7.18], [-7.85, 2.53, 7.94], [-7.85, 4.42, 8.05], [-7.85, 1.89, 9.79], [-7.85, 0.01, 9.87], [-9.42, 4.5, 10.7], [-9.42, 2.53, 10.71], [-9.42, 0.0, 12.55], [-9.42, 1.96, 12.58], [-7.85, 2.54, 13.45], [-7.85, 4.43, 13.49], [-7.85, 1.89, 15.22], [-7.85, 0.0, 15.26], [-9.42, 4.51, 16.13], [-9.42, 2.55, 16.16], [-9.42, 0.0, 17.99], [-9.42, 1.96, 18.02], [-7.85, 2.54, 18.89], [-7.85, 4.43, 18.93], [-7.85, 1.89, 20.65], [-7.85, 0.0, 20.69], [-9.42, 4.51, 21.56], [-9.42, 2.55, 21.59], [-9.42, 5.09, 23.42], [-9.43, 1.96, 23.44], [-7.86, 2.56, 24.28], [-7.88, 4.44, 24.37], [-7.87, 1.89, 26.08], [-7.83, -0.0, 26.18], [-9.4, 4.52, 27.08], [-9.45, 2.65, 26.84], [-6.28, 0.17, 7.4], [-6.28, 1.96, 7.18], [-4.71, 2.53, 7.94], [-4.71, 4.42, 8.05], [-4.71, 1.89, 9.79], [-4.71, 0.01, 9.87], [-6.28, 4.5, 10.7], [-6.28, 2.53, 10.71], [-6.28, 0.0, 12.55], [-6.28, 1.96, 12.58], [-4.71, 2.54, 13.45], [-4.71, 4.43, 13.49], [-4.71, 1.89, 15.22], [-4.71, 0.0, 15.26], [-6.28, 4.51, 16.13], [-6.28, 2.55, 16.16], [-6.28, 0.0, 17.99], [-6.28, 1.96, 18.02], [-4.71, 2.54, 18.89], [-4.71, 4.43, 18.93], [-4.71, 1.89, 20.65], [-4.71, 0.0, 20.69], [-6.28, 4.51, 21.56], [-6.28, 2.55, 21.59], [-6.28, 5.08, 23.44], [-6.29, 1.96, 23.45], [-4.71, 2.56, 24.29], [-4.71, 4.44, 24.34], [-4.71, 1.87, 26.11], [-4.7, 5.06, 26.19], [-6.27, 4.49, 26.9], [-6.29, 2.69, 26.78], [-3.14, 0.17, 7.4], [-3.14, 1.96, 7.18], [-1.57, 2.53, 7.94], [-1.57, 4.42, 8.05], [-1.57, 1.89, 9.79], [-1.57, 0.01, 9.87], [-3.14, 4.5, 10.7], [-3.14, 2.53, 10.71], [-3.14, 0.0, 12.55], [-3.14, 1.96, 12.58], [-1.57, 2.54, 13.45], [-1.57, 4.43, 13.49], [-1.57, 1.89, 15.22], [-1.57, 0.0, 15.26], [-3.14, 4.51, 16.13], [-3.14, 2.55, 16.16], [-3.14, 0.0, 17.99], [-3.14, 1.96, 18.02], [-1.57, 2.54, 18.89], [-1.57, 4.43, 18.93], [-1.57, 1.89, 20.65], [-1.57, 0.0, 20.69], [-3.14, 4.51, 21.56], [-3.14, 2.55, 21.59], [-3.14, 5.08, 23.43], [-3.14, 1.96, 23.45], [-1.57, 2.55, 24.3], [-1.57, 4.44, 24.35], [-1.57, 1.86, 26.12], [-1.57, 5.05, 26.19], [-3.14, 4.49, 26.96], [-3.14, 2.68, 26.8], [-0.0, 0.17, 7.4], [-12.57, 1.96, 7.18], [-10.99, 2.53, 7.94], [-10.99, 4.42, 8.05], [-11.0, 1.89, 9.79], [-11.0, 0.01, 9.87], [-0.0, 4.5, 10.7], [-0.0, 2.53, 10.71], [0.0, 0.0, 12.55], [0.0, 1.96, 12.58], [-11.0, 2.54, 13.45], [-11.0, 4.43, 13.49], [-11.0, 1.89, 15.22], [-11.0, 0.0, 15.26], [0.0, 4.51, 16.13], [0.0, 2.55, 16.16], [0.0, 0.0, 17.99], [0.0, 1.96, 18.02], [-11.0, 2.54, 18.89], [-11.0, 4.43, 18.93], [-11.0, 1.89, 20.65], [-11.0, 0.0, 20.69], [0.0, 4.51, 21.56], [0.0, 2.55, 21.59], [-12.56, 5.08, 23.44], [-12.56, 1.96, 23.45], [-11.0, 2.56, 24.29], [-10.97, 4.44, 24.37], [-10.99, 1.87, 26.09], [-11.0, 5.07, 26.19], [-12.55, 4.47, 26.9], [-0.0, 2.65, 26.85], [-6.36, 0.74, 46.43], [-5.68, 4.56, 46.43], [-5.65, 4.57, 43.1], [-6.33, 0.75, 43.1], [-6.35, 0.75, 39.76], [-5.67, 4.57, 39.76], [-5.67, 4.57, 36.53], [-6.35, 0.76, 36.53], [-6.47, 0.75, 33.13], [-5.79, 4.56, 33.26], [-5.35, 4.57, 30.09], [-6.05, 0.76, 29.98], [-8.46, 2.01, 46.43], [-7.77, 0.74, 46.43], [-7.74, 0.76, 43.1], [-8.43, 2.03, 43.1], [-8.45, 2.03, 39.76], [-7.77, 0.75, 39.76], [-7.76, 0.76, 36.53], [-8.44, 2.03, 36.53], [-8.55, 2.02, 32.78], [-7.87, 0.75, 32.86], [-7.43, 0.73, 29.58], [-8.09, 2.03, 29.35], [-6.36, 3.28, 46.43], [-5.68, 2.01, 46.43], [-5.65, 2.03, 43.1], [-6.33, 3.3, 43.1], [-6.35, 3.3, 39.76], [-5.67, 2.03, 39.76], [-5.67, 2.03, 36.53], [-6.35, 3.3, 36.53], [-6.47, 3.29, 33.13], [-5.79, 2.02, 33.26], [-5.36, 2.03, 30.09], [-6.05, 3.3, 29.98], [-8.46, 4.55, 46.43], [-7.77, 3.28, 46.43], [-7.74, 3.3, 43.1], [-8.43, 4.57, 43.1], [-8.45, 4.57, 39.76], [-7.77, 3.3, 39.76], [-7.76, 3.3, 36.53], [-8.44, 4.57, 36.53], [-8.55, 4.56, 32.78], [-7.87, 3.29, 32.86], [-7.44, 3.32, 29.59], [-8.1, 4.57, 29.38], [-10.55, 0.74, 46.43], [-9.87, 4.56, 46.43], [-9.84, 4.57, 43.1], [-10.52, 0.75, 43.1], [-10.54, 0.75, 39.76], [-9.86, 4.57, 39.76], [-9.85, 4.57, 36.53], [-10.54, 0.76, 36.53], [-10.66, 0.75, 32.79], [-9.97, 4.56, 32.71], [-9.48, 4.58, 28.76], [-10.22, 0.76, 29.15], [-0.08, 2.01, 46.43], [-11.96, 0.74, 46.43], [-11.93, 0.76, 43.1], [-0.05, 2.03, 43.1], [-0.07, 2.03, 39.76], [-11.95, 0.75, 39.76], [-11.95, 0.76, 36.53], [-0.06, 2.03, 36.53], [-0.18, 2.02, 33.16], [-12.06, 0.75, 33.02], [-11.6, 0.73, 29.49], [-12.31, 2.02, 29.58], [-10.55, 3.28, 46.43], [-9.87, 2.01, 46.43], [-9.84, 2.03, 43.1], [-10.52, 3.3, 43.1], [-10.54, 3.3, 39.76], [-9.86, 2.03, 39.76], [-9.85, 2.03, 36.53], [-10.54, 3.3, 36.53], [-10.66, 3.29, 32.79], [-9.97, 2.02, 32.69], [-9.53, 2.0, 29.26], [-10.22, 3.27, 29.13], [-0.08, 4.55, 46.43], [-11.96, 3.28, 46.43], [-11.93, 3.3, 43.1], [-0.05, 4.57, 43.1], [-0.07, 4.57, 39.76], [-11.95, 3.3, 39.76], [-11.95, 3.3, 36.53], [-0.06, 4.57, 36.53], [-0.17, 4.56, 33.16], [-12.06, 3.29, 33.03], [-11.6, 3.31, 29.51], [-12.26, 4.56, 29.79], [-2.17, 0.74, 46.43], [-1.49, 4.56, 46.43], [-1.46, 4.57, 43.1], [-2.14, 0.75, 43.1], [-2.16, 0.75, 39.76], [-1.48, 4.57, 39.76], [-1.48, 4.57, 36.53], [-2.16, 0.76, 36.53], [-2.27, 0.75, 33.45], [-1.58, 4.56, 33.4], [-1.1, 4.57, 30.02], [-1.8, 0.75, 30.13], [-4.27, 2.01, 46.43], [-3.59, 0.74, 46.43], [-3.56, 0.76, 43.1], [-4.24, 2.03, 43.1], [-4.26, 2.03, 39.76], [-3.58, 0.75, 39.76], [-3.57, 0.76, 36.53], [-4.25, 2.03, 36.53], [-4.38, 2.02, 33.43], [-3.69, 0.75, 33.49], [-3.23, 0.75, 30.22], [-3.93, 2.03, 30.2], [-2.17, 3.28, 46.43], [-1.49, 2.01, 46.43], [-1.46, 2.03, 43.1], [-2.14, 3.3, 43.1], [-2.16, 3.3, 39.76], [-1.48, 2.03, 39.76], [-1.48, 2.03, 36.53], [-2.16, 3.3, 36.53], [-2.27, 3.29, 33.45], [-1.58, 2.02, 33.41], [-1.13, 2.03, 29.97], [-1.8, 3.3, 30.12], [-4.27, 4.55, 46.43], [-3.59, 3.28, 46.43], [-3.56, 3.3, 43.1], [-4.24, 4.57, 43.1], [-4.26, 4.57, 39.76], [-3.58, 3.3, 39.76], [-3.57, 3.3, 36.53], [-4.25, 4.57, 36.53], [-4.38, 4.56, 33.43], [-3.69, 3.29, 33.49], [-3.23, 3.31, 30.23], [-3.93, 4.57, 30.28]], "largest_force_eV_per_A": 0.048}, "notes_on_the_results": {"warnings": ["The joined cell has rearranged, moving an atom of B in BN by 1.3 Å, and another search could end elsewhere."]}, "run_times": ["structure search with the learned potential PET-MAD and D3 (272 atoms): 1,318 s on 16 vCPUs (Intel Xeon).", "r²SCAN+rVV10 potentials and edges of a bulk crystal in our DFT code, 2 runs (4 to 8 atoms): 3 to 5 s each on 16 vCPUs (AMD EPYC).", "HSE06 band edges of a bulk crystal in our DFT code, 2 runs (4 to 8 atoms): 4 to 7 s each on 16 vCPUs (AMD EPYC).", "r²SCAN+rVV10 relaxation of a slab in our DFT code, 3 runs (128 to 272 atoms): 97 to 1,416 s each on 16 vCPUs (AMD EPYC, Intel Xeon).", "r²SCAN+rVV10 single point of a slab in our DFT code, 3 runs (128 to 272 atoms): 41 to 150 s each on 16 vCPUs (AMD EPYC, Intel Xeon)."]}